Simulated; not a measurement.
{"subject": "Diffusion of C as an interstitial along the coincidence interface of Al-terminated θ-CuAl2(001) with Ta-terminated WC-type TaN(0001)", "series": ["Interstitials diffusing along the coincidence interface of Al-terminated θ-CuAl2(001) with Ta-terminated WC-type TaN(0001), in which the moving element changes", "Diffusion of C as an interstitial along interfaces of CuAl2 (θ phase), in which the liner or cap changes"], "method": "Plane-wave PAW r²SCAN, at a cutoff of 510 eV, with no spin–orbit coupling, zero-point energy, tunnelling or entropy. The periodic cell has 198 sites and one defect, 8.5 Å from its images. Its size is fixed, as are the atoms at its second interface, 13.0 Å away through the CuAl2 and 11.0 Å on the other side. The perfect crystal's cell has 96 sites, and meshes that are about as dense. A learned potential proposed the defect's forms and the hops between them, some of several atoms at once, from 4.5 Å into the CuAl2, where heights are negative, to 1.0 Å beyond the interface. The guest wasn't tried on the sites of the TaN or inside that, where it may lie lower. An optimiser of ours then relaxed on r²SCAN's forces the forms that might be lowest, and the forms and saddles of the lowest routes, aiming at 0.03 eV/Å, on 4 k-points and with a Gaussian smearing of 0.25 eV. Those runs had no spin. Hops in which atoms pass from site to site in a ring round the cell, or that take an antisite about half its width from the rest of the defect, were left out. Each relaxed hop was traced from end to end, in steps that move no atom by more than about 1 Å, so a short one may have no points but its ends and its top. No frequencies were calculated. Each energy is a single point on 22 k-points, with a search for lower electronic states, extrapolated from a smearing of 0.15 eV. There the program solves a few k-points and interpolates to the rest, and the search's trials take a coarser mesh. The other methods are such single points on r²SCAN's deciding structures, on 22 k-points, scaled to their own volume of CuAl2: PBEsol (480 eV, lengths × 1.0011) and RPBE (480 eV, lengths × 1.0199). Lengths, charges and moments are r²SCAN's. A route is a chain of hops that carries C on without end, at least partly along the named direction, and its migration barrier is its highest point over that defect's lowest form. Each migration barrier counts from the lowest state in its own cell, so where the interface binds the mover it can have a higher one than the crystal and still carry more.", "known_errors": "In random cases without a gap, a second search, twice as hard and on another potential, changed the easiest direction's value by 0.03 eV on average (2% of the mean value), and by over 0.1 eV in 4 of 32, and the other direction's by 0.02 eV on average (1% of the mean value), and by over 0.1 eV in 3 of 32. In tests, mostly of metals' grain boundaries, a new search in a cell of about twice the area changed the easiest direction's value by 0.15 eV on average (8% of the mean value), and by over 0.1 eV in 7 of 12, and the other direction's by 0.13 eV on average (6% of the mean value), and by over 0.1 eV in 3 of 11. One ordered boundary or interface at 0 K isn't a real one, which is more disordered and has many routes.", "lab_check": "This sort missed its lab check, of activation energies along wires' interfaces. Differences between liners or caps were off by 0.39 eV, or 128% of their measured size. Real liners and caps are often amorphous, and ours are crystals.", "clean_interface": {"method": "r²SCAN", "surface_cells_of_wire_and_partner": [3, 15], "angle_between_their_shortest_lattice_vectors_deg": 15.0, "wire_strain_percent": 0, "partner_principal_strains_percent": [0.1, -3.7], "wire_thickness_A": 13.0, "partner_thickness_A": 11.0, "wire_atoms_in_a_full_layer": 18, "wire_atoms_added_at_the_interface": 3, "wires_outer_layers": [{"atoms": 15, "spacing_from_the_partners_first_layer_A": 2.29}], "pairs_across_the_interface": {"Al-N": {"shortest_A": 3.65}, "Al-Ta": {"shortest_A": 2.73, "within_3.49_A": {"pairs_per_nm2": 41.7, "mean_A": 2.83}}, "Cu-Ta": {"shortest_A": 4.0}}, "work_of_parting_one_layer_within_the_wire_J_m2": 2.36, "found_by": "learned potentials' searches over translations and the number of the wire's formula units, with the lowest forms relaxed in r²SCAN. The orientation and termination were chosen, and the interface was kept sharp.", "antisites": "Unlike atoms of the wire have changed places beside the clean interface, so some may lie on the other element's sites. Sites here are named by their atoms in the clean cell. So a guest or vacancy in such an atom's place is really on the other sublattice, and its binding includes that antisite's removal, while the other element in its place restores the crystal's order."}, "in_the_perfect_crystal": [{"defect": "C as an interstitial", "searched": {"PET-MAD": {"starts": 31, "forms": 4, "paths": 105}, "r²SCAN": {"forms": 1, "paths": 1, "further_tops_looked_at": 8}}, "forms": [{"form": "A", "C": {"neighbours_A": {"Al": [1.95, 1.95, 1.95, 1.96]}, "next_atom_beyond_those_A": 3.04, "Voronoi_volume_A3": 10.8}, "over_the_lowest_form_eV": {"r²SCAN": 0.0}}], "main_hops": [{"hop": 1, "between_forms": ["A", "A"], "atoms_that_move_A": [["C", 2.4]], "C_at_the_top": {"neighbours_A": {"Al": [1.95, 1.96, 2.09, 2.37, 2.37], "Cu": [2.26, 2.27]}, "next_atom_beyond_those_A": 3.08, "Voronoi_volume_A3": 9.4, "Bader_charge_e": -2.75}, "top_over_its_two_ends_eV": {"r²SCAN": [0.85, 0.85]}, "top_over_the_lowest_form_eV": {"r²SCAN": 0.85}}], "lowest_route_in_any_direction": {"hops_in_a_repeat": 2, "repeat_A": 4.8, "highest_hop": 1, "migration_barrier_eV": {"r²SCAN": 0.85, "PBEsol": 0.72, "RPBE": 0.77}}}], "at_the_interface": [{"defect": "C as an interstitial", "searched": {"PET-MAD": {"starts": 224, "forms": 105, "paths": 711}, "r²SCAN": {"forms": 18, "paths": 5, "further_tops_looked_at": 18}}, "forms": [{"form": "A", "C": {"height_A": -2.21, "neighbours_A": {"Al": [1.99, 2.02, 2.04, 2.05, 2.11]}, "next_atom_beyond_those_A": 3.17, "Voronoi_volume_A3": 10.7}, "atoms_between_sites": ["Al", "C"], "host_atoms_well_off_their_sites": 1, "over_the_lowest_form_eV": {"r²SCAN": 0.0}}, {"form": "B", "C": {"height_A": -2.14, "neighbours_A": {"Al": [1.98, 2.0, 2.01, 2.02], "Cu": [2.07]}, "next_atom_beyond_those_A": 3.27, "Voronoi_volume_A3": 10.4}, "over_the_lowest_form_eV": {"r²SCAN": 0.08}}, {"form": "C", "C": {"height_A": -2.76, "neighbours_A": {"Al": [2.05, 2.11, 2.15, 2.15, 2.18, 2.37], "Cu": [2.41]}, "next_atom_beyond_those_A": 3.1, "Voronoi_volume_A3": 9.9}, "over_the_lowest_form_eV": {"r²SCAN": 0.36}}, {"form": "D", "C": {"height_A": -2.86, "neighbours_A": {"Al": [2.0, 2.06, 2.08, 2.09, 2.31], "Cu": [2.2]}, "next_atom_beyond_those_A": 3.13, "Voronoi_volume_A3": 10.1}, "over_the_lowest_form_eV": {"r²SCAN": 0.44}}, {"form": "E", "C": {"height_A": -1.98, "neighbours_A": {"Al": [1.97, 1.97, 2.01, 2.03], "Cu": [2.05]}, "next_atom_beyond_those_A": 3.11, "Voronoi_volume_A3": 10.3}, "atoms_between_sites": ["Al", "Al", "C", "Cu", "Cu"], "host_atoms_well_off_their_sites": 4, "over_the_lowest_form_eV": {"r²SCAN": 0.52}}], "main_hops": [{"hop": 1, "between_forms": ["A", "C"], "atoms_that_move_A": [["C", 2.01], ["Al", 0.89]], "C_at_the_top": {"height_A": -2.66, "neighbours_A": {"Al": [1.94, 2.0, 2.05, 2.05]}, "next_atom_beyond_those_A": 2.9, "Voronoi_volume_A3": 11.5}, "top_over_its_two_ends_eV": {"r²SCAN": [0.74, 0.38]}, "top_over_the_lowest_form_eV": {"r²SCAN": 0.74}}, {"hop": 2, "between_forms": ["B", "E"], "atoms_that_move_A": [["C", 2.77], ["Cu", 1.44], ["Cu", 1.4]], "C_at_the_top": {"height_A": -2.25, "neighbours_A": {"Al": [1.98, 1.98, 1.99, 2.27], "Cu": [2.14]}, "next_atom_beyond_those_A": 2.79, "Voronoi_volume_A3": 11.2}, "top_over_its_two_ends_eV": {"r²SCAN": [0.95, 0.51]}, "top_over_the_lowest_form_eV": {"r²SCAN": 1.02}}, {"hop": 3, "between_forms": ["E", "C"], "atoms_that_move_A": [["C", 1.84], ["Cu", 1.45], ["Al", 1.17], ["Al", 0.98]], "C_at_the_top": {"height_A": -2.46, "neighbours_A": {"Al": [1.97, 2.04, 2.06, 2.17, 2.48], "Cu": [2.06]}, "next_atom_beyond_those_A": 3.17, "Voronoi_volume_A3": 10.0}, "top_over_its_two_ends_eV": {"r²SCAN": [0.62, 0.78]}, "top_over_the_lowest_form_eV": {"r²SCAN": 1.14}}, {"hop": 4, "between_forms": ["D", "B"], "atoms_that_move_A": [["C", 2.6]], "C_at_the_top": {"height_A": -2.47, "neighbours_A": {"Al": [1.95, 1.96, 2.0, 2.41], "Cu": [2.11, 2.51]}, "next_atom_beyond_those_A": 3.17, "Voronoi_volume_A3": 11.1}, "top_over_its_two_ends_eV": {"r²SCAN": [0.91, 1.27]}, "top_over_the_lowest_form_eV": {"r²SCAN": 1.35}}], "lowest_route_along_[010]": {"hops_in_a_repeat": 5, "repeat_A": {"[010]": 6.0, "[-100]": 6.0}, "highest_hop": 4, "migration_barrier_eV": {"r²SCAN": 1.35, "PBEsol": 1.21, "RPBE": 1.12}}, "lowest_route_along_[-100]": {"hops_in_a_repeat": 5, "repeat_A": {"[010]": 6.0, "[-100]": 6.0}, "highest_hop": 4, "migration_barrier_eV": {"r²SCAN": 1.35, "PBEsol": 1.21, "RPBE": 1.12}}}], "result": {"in the perfect crystal": {"migration_barrier_eV": {"r²SCAN": 0.85, "PBEsol": 0.72, "RPBE": 0.77}}, "along [010]": {"migration_barrier_eV": {"r²SCAN": 1.35, "PBEsol": 1.21, "RPBE": 1.12}}, "along [-100]": {"migration_barrier_eV": {"r²SCAN": 1.35, "PBEsol": 1.21, "RPBE": 1.12}}, "segregation_energy_eV_negative_if_bound": {"r²SCAN": -0.5, "PBEsol": -0.5, "RPBE": -0.42}, "easiest_top_over_the_lowest_state_in_the_perfect_crystal_eV": {"r²SCAN": 0.84, "PBEsol": 0.71, "RPBE": 0.7}, "easiest_direction_less_the_perfect_crystal_eV": {"r²SCAN": 0.5, "PBEsol": 0.5, "RPBE": 0.34}, "agreement": "The methods agree on the sign. In r²SCAN, PBEsol and RPBE the migration barrier is higher along the interface. They span 0.16 eV, or 32% of the largest.", "with_the_segregation_energy_counted": {"about": "That difference plus the segregation energy is the change in the activation energy of the flux that this defect carries, while it's dilute and in equilibrium with the perfect crystal. A strongly bound one soon fills its sites, and then gains less. Another defect may carry more.", "easiest_direction_less_the_perfect_crystal_eV": {"r²SCAN": -0.01, "PBEsol": -0.01, "RPBE": -0.08}, "agreement": "In RPBE that flux has a lower activation energy along the interface. In r²SCAN and PBEsol the difference is within 0.05 eV of zero. They span 0.07 eV, or 88% of the largest."}, "log10_rates": {"about": "The common logarithm of (kT/h) exp(−E/kT), per second, with that migration barrier as E. The prefactor is assumed, and entropies and correlation are left out, so it may be off by a few powers of ten. It's for a defect that is already there.", "at_100_C": {"easiest direction": {"r²SCAN": -5.3, "PBEsol": -3.5, "RPBE": -2.2, "spread": 3.1}, "perfect crystal": {"r²SCAN": 1.4, "PBEsol": 3.2, "RPBE": 2.5, "spread": 1.8}}, "at_400_C": {"easiest direction": {"r²SCAN": 3.0, "PBEsol": 4.1, "RPBE": 4.8, "spread": 1.8}, "perfect crystal": {"r²SCAN": 6.8, "PBEsol": 7.8, "RPBE": 7.4, "spread": 1.0}}}}, "structures": {"of": "C as an interstitial, at the interface, relaxed in r²SCAN", "cell_A": [[6.0007, 6.0007, 0.0], [-12.0015, 6.0007, 0.0], [-0.9272, -0.064, 23.9931]], "interface_at_z_A": 12.0, "symbols": "Cu Cu Cu Cu Cu Cu Al Al Al Al Al Al Al Al Al Al Al Al N N N N N N N N N N N N N N N Ta Ta Ta Ta Ta Ta Ta Ta Ta Ta Ta Ta Ta Ta Ta Cu Cu Cu Cu Cu Cu Al Al Al Al Al Al Al Al Al Al Al Al Cu Cu Cu Cu Cu Cu Al Al Al Al Al Al Al Al Al Al Al Al Cu Cu Cu Cu Cu Cu Al Al Al Al Al Al Al Al Al Al Al Al Cu Cu Cu Cu Cu Cu Al Al Al Al Al Al Al Al Al Al Al Al Ta Ta Ta Ta Ta Ta Ta Ta Ta Ta Ta Ta Ta Ta Ta N N N N N N N N N N N N N N N Ta Ta Ta Ta Ta Ta Ta Ta Ta Ta Ta Ta Ta Ta Ta N N N N N N N N N N N N N N N Ta Ta Ta Ta Ta Ta Ta Ta Ta Ta Ta Ta Ta Ta Ta Al Cu Al C", "lowest_form_A": [[-6.84, 4.75, 23.86], [-3.06, 8.53, 23.86], [-11.8, 5.64, 23.96], [-9.94, 7.49, 23.96], [0.02, 4.35, 0.05], [-1.68, 2.67, 0.04], [-3.83, 6.52, 0.21], [-0.23, 8.9, 1.35], [-1.0, 6.49, 0.24], [-4.47, 9.22, 0.33], [-8.41, 5.08, 0.23], [-7.11, 9.76, 0.19], [-6.54, 7.14, 0.32], [2.37, 4.18, 0.43], [1.74, 6.92, 0.22], [0.64, 2.03, 0.43], [4.48, 6.3, 0.42], [-3.81, 3.68, 0.26], [0.07, 7.65, 20.4], [0.88, 4.84, 20.41], [-2.72, 8.46, 20.39], [-1.93, 5.66, 20.37], [-1.14, 2.86, 20.42], [-5.54, 9.25, 20.35], [-4.74, 6.47, 20.36], [-3.93, 3.65, 20.37], [2.88, 6.84, 20.41], [-8.33, 10.06, 20.38], [-7.52, 7.26, 20.35], [-6.74, 4.45, 20.39], [-10.32, 8.06, 20.36], [-9.53, 5.26, 20.32], [-12.33, 6.05, 20.37], [-4.31, 2.05, 21.84], [2.48, 5.23, 21.94], [-1.12, 8.83, 21.93], [-0.34, 6.02, 21.84], [0.49, 3.23, 21.89], [-3.97, 9.68, 21.79], [-3.15, 6.85, 21.8], [-2.37, 4.08, 21.85], [-1.52, 1.22, 21.89], [-6.73, 10.42, 21.82], [-5.95, 7.66, 21.87], [-5.14, 4.86, 21.81], [-8.71, 8.44, 21.81], [-7.97, 5.68, 21.79], [-10.72, 6.43, 21.77], [-2.58, 8.06, 2.09], [-5.32, 5.33, 2.05], [-8.22, 8.45, 1.95], [-5.78, 10.88, 1.92], [-2.83, 2.01, 1.96], [0.62, 5.5, 2.0], [-7.72, 4.41, 3.26], [-3.26, 6.04, 3.3], [-4.56, 3.19, 3.33], [-6.45, 7.26, 3.26], [-7.7, 10.38, 3.29], [-9.68, 6.36, 2.53], [-4.5, 9.19, 3.25], [-0.55, 1.2, 3.0], [-1.34, 3.99, 2.46], [2.48, 6.19, 3.4], [1.48, 3.25, 3.03], [-0.5, 7.26, 3.41], [-5.54, 5.24, 4.41], [-2.51, 8.23, 4.48], [-5.48, 11.27, 4.23], [-8.57, 8.15, 4.28], [0.41, 5.18, 4.39], [-2.46, 2.29, 4.32], [-4.56, 7.32, 5.54], [-6.49, 3.2, 5.58], [-1.57, 6.2, 5.73], [-3.53, 10.23, 5.66], [-10.61, 7.26, 5.4], [-6.53, 9.19, 5.36], [-7.61, 6.1, 5.61], [2.48, 4.27, 5.6], [1.41, 7.28, 5.63], [-0.41, 3.2, 5.63], [4.45, 6.25, 5.52], [-3.43, 4.31, 5.43], [-2.47, 8.28, 6.96], [-5.37, 5.24, 6.78], [-8.64, 8.17, 6.68], [-5.56, 11.33, 6.64], [-2.49, 2.34, 6.7], [0.51, 5.25, 6.85], [-7.36, 4.3, 7.99], [-0.34, 0.15, 10.92], [-4.99, 2.74, 7.98], [-6.68, 7.07, 8.1], [-7.48, 10.06, 7.79], [-9.51, 6.12, 7.91], [-3.94, 7.17, 8.54], [-0.57, 1.22, 8.09], [-2.99, 4.73, 7.99], [2.56, 6.28, 8.04], [1.72, 3.74, 8.44], [-0.95, 6.67, 8.37], [-5.24, 5.03, 9.14], [-3.5, 9.7, 8.94], [-5.58, 11.03, 8.99], [-8.64, 8.13, 9.08], [-0.72, 3.82, 8.44], [-2.68, 2.46, 8.99], [-7.45, 7.18, 10.86], [-6.88, 4.41, 10.83], [-2.73, 8.39, 10.88], [-5.47, 9.27, 10.79], [1.66, 2.04, 10.84], [-8.26, 10.05, 10.69], [-9.59, 5.32, 10.82], [0.69, 4.87, 10.81], [-0.02, 7.66, 10.84], [-1.16, 2.87, 10.81], [2.82, 6.93, 10.8], [-1.95, 5.65, 10.81], [-4.36, 2.04, 13.1], [2.46, 5.24, 13.15], [-1.14, 8.84, 13.13], [-0.33, 6.04, 13.13], [0.47, 3.24, 13.1], [-3.93, 9.65, 13.14], [-3.12, 6.84, 13.14], [-2.34, 4.05, 13.11], [-1.54, 1.25, 13.12], [-6.73, 10.46, 13.1], [-5.93, 7.67, 13.11], [-5.14, 4.84, 13.14], [-8.73, 8.47, 13.12], [-7.92, 5.65, 13.1], [-10.71, 6.45, 13.13], [0.06, 7.65, 14.6], [0.87, 4.85, 14.59], [-2.74, 8.45, 14.6], [-1.94, 5.65, 14.6], [-1.14, 2.86, 14.59], [-5.54, 9.26, 14.59], [-4.74, 6.46, 14.59], [-3.94, 3.65, 14.58], [2.86, 6.85, 14.59], [-8.35, 10.07, 14.59], [-7.54, 7.26, 14.58], [-6.74, 4.45, 14.59], [-10.34, 8.07, 14.59], [-9.53, 5.26, 14.59], [-12.34, 6.06, 14.58], [-4.34, 2.05, 16.03], [2.47, 5.25, 16.04], [-1.13, 8.85, 16.04], [-0.33, 6.05, 16.04], [0.46, 3.25, 16.03], [-3.93, 9.65, 16.02], [-3.13, 6.85, 16.03], [-2.33, 4.05, 16.03], [-1.54, 1.25, 16.03], [-6.73, 10.46, 16.02], [-5.93, 7.65, 16.02], [-5.13, 4.85, 16.03], [-8.73, 8.46, 16.02], [-7.93, 5.65, 16.02], [-10.74, 6.46, 16.02], [0.07, 7.65, 17.49], [0.87, 4.85, 17.5], [-2.73, 8.45, 17.48], [-1.93, 5.65, 17.49], [-1.14, 2.85, 17.49], [-5.54, 9.26, 17.47], [-4.74, 6.45, 17.48], [-3.94, 3.65, 17.49], [2.87, 6.86, 17.5], [-8.34, 10.06, 17.48], [-7.53, 7.26, 17.47], [-6.74, 4.45, 17.48], [-10.34, 8.06, 17.48], [-9.53, 5.26, 17.47], [-12.34, 6.06, 17.48], [-4.33, 2.05, 18.95], [2.47, 5.25, 18.96], [-1.13, 8.85, 18.95], [-0.33, 6.05, 18.95], [0.47, 3.25, 18.95], [-3.93, 9.65, 18.92], [-3.13, 6.85, 18.93], [-2.33, 4.05, 18.94], [-1.53, 1.25, 18.95], [-6.73, 10.45, 18.92], [-5.93, 7.65, 18.92], [-5.13, 4.85, 18.93], [-8.73, 8.46, 18.92], [-7.93, 5.65, 18.92], [-10.73, 6.46, 18.91], [-4.75, 6.51, 10.95], [-5.17, 8.96, 7.36], [-3.93, 3.61, 10.81], [2.36, 5.24, 9.79]], "top_of_the_easiest_route_A": [[-6.84, 4.75, 23.86], [-3.06, 8.53, 23.86], [-11.8, 5.64, 23.96], [-9.94, 7.49, 23.96], [0.02, 4.35, 0.05], [-1.68, 2.67, 0.04], [-3.83, 6.52, 0.21], [-0.23, 8.9, 1.35], [-1.0, 6.49, 0.24], [-4.47, 9.22, 0.33], [-8.41, 5.08, 0.23], [-7.11, 9.76, 0.19], [-6.54, 7.14, 0.32], [2.37, 4.18, 0.43], [1.74, 6.92, 0.22], [0.64, 2.03, 0.43], [4.48, 6.3, 0.42], [-3.81, 3.68, 0.26], [0.07, 7.65, 20.4], [0.88, 4.84, 20.41], [-2.72, 8.46, 20.39], [-1.93, 5.66, 20.37], [-1.14, 2.86, 20.42], [-5.54, 9.25, 20.35], [-4.74, 6.47, 20.36], [-3.93, 3.65, 20.37], [2.88, 6.84, 20.41], [-8.33, 10.06, 20.38], [-7.52, 7.26, 20.35], [-6.74, 4.45, 20.39], [-10.32, 8.06, 20.36], [-9.53, 5.26, 20.32], [-12.33, 6.05, 20.37], [-4.31, 2.05, 21.84], [2.48, 5.23, 21.94], [-1.12, 8.83, 21.93], [-0.34, 6.02, 21.84], [0.49, 3.23, 21.89], [-3.97, 9.68, 21.79], [-3.15, 6.85, 21.8], [-2.37, 4.08, 21.85], [-1.52, 1.22, 21.89], [-6.73, 10.42, 21.82], [-5.95, 7.66, 21.87], [-5.14, 4.86, 21.81], [-8.71, 8.44, 21.81], [-7.97, 5.68, 21.79], [-10.72, 6.43, 21.77], [-2.58, 8.1, 2.1], [-5.32, 5.35, 2.05], [-8.2, 8.46, 1.93], [-5.76, 10.88, 1.92], [-2.84, 2.05, 1.95], [0.62, 5.53, 1.99], [-7.69, 4.43, 3.26], [-3.25, 6.06, 3.32], [-4.56, 3.23, 3.34], [-6.41, 7.3, 3.25], [-7.68, 10.41, 3.24], [-9.66, 6.37, 2.51], [-4.47, 9.24, 3.28], [-0.55, 1.23, 2.97], [-1.33, 4.02, 2.44], [2.5, 6.22, 3.35], [1.48, 3.25, 3.03], [-0.49, 7.3, 3.41], [-5.51, 5.3, 4.42], [-2.5, 8.26, 4.5], [-5.45, 11.34, 4.22], [-8.53, 8.17, 4.24], [0.42, 5.22, 4.36], [-2.45, 2.33, 4.31], [-4.55, 7.38, 5.58], [-6.46, 3.25, 5.58], [-1.56, 6.23, 5.72], [-3.51, 10.24, 5.72], [-10.56, 7.33, 5.39], [-6.5, 9.28, 5.35], [-7.57, 6.13, 5.61], [2.57, 4.34, 5.49], [1.43, 7.3, 5.59], [-0.44, 3.24, 5.56], [4.48, 6.31, 5.49], [-3.41, 4.34, 5.46], [-2.42, 8.28, 6.98], [-5.33, 5.28, 6.8], [-8.47, 8.23, 6.62], [-5.53, 11.37, 6.62], [-2.51, 2.36, 6.7], [0.51, 5.27, 6.8], [-7.33, 4.32, 7.98], [-0.43, 0.06, 10.91], [-4.99, 2.73, 7.97], [-6.7, 7.08, 8.16], [-7.55, 10.29, 7.84], [-9.41, 6.16, 7.85], [-3.95, 7.16, 8.49], [-0.69, 1.12, 8.09], [-2.96, 4.66, 8.05], [2.51, 6.21, 7.96], [1.46, 3.13, 7.59], [-0.9, 6.62, 8.38], [-5.23, 5.01, 9.15], [-3.46, 9.68, 8.91], [-5.42, 11.14, 8.97], [-8.64, 8.31, 9.04], [-0.68, 3.83, 8.59], [-2.71, 2.33, 9.01], [-7.53, 7.23, 10.88], [-6.89, 4.42, 10.82], [-2.73, 8.38, 10.87], [-5.52, 9.3, 10.76], [1.62, 1.96, 10.92], [-8.48, 10.03, 10.78], [-9.59, 5.28, 10.84], [0.86, 4.73, 10.78], [0.01, 7.62, 10.82], [-1.24, 2.85, 10.88], [2.77, 6.84, 10.84], [-1.9, 5.61, 10.8], [-4.35, 2.04, 13.12], [2.46, 5.24, 13.11], [-1.13, 8.83, 13.12], [-0.33, 6.03, 13.13], [0.45, 3.24, 13.15], [-3.94, 9.64, 13.14], [-3.12, 6.83, 13.13], [-2.35, 4.05, 13.12], [-1.55, 1.24, 13.14], [-6.74, 10.43, 13.12], [-5.94, 7.66, 13.11], [-5.14, 4.84, 13.14], [-8.74, 8.45, 13.15], [-7.94, 5.64, 13.11], [-10.74, 6.43, 13.14], [0.05, 7.64, 14.6], [0.86, 4.85, 14.6], [-2.74, 8.45, 14.59], [-1.94, 5.65, 14.6], [-1.16, 2.85, 14.6], [-5.55, 9.26, 14.59], [-4.74, 6.45, 14.59], [-3.95, 3.65, 14.59], [2.85, 6.85, 14.6], [-8.35, 10.06, 14.59], [-7.54, 7.25, 14.59], [-6.75, 4.45, 14.59], [-10.35, 8.05, 14.6], [-9.54, 5.25, 14.59], [-12.35, 6.05, 14.6], [-4.34, 2.04, 16.04], [2.46, 5.25, 16.04], [-1.14, 8.84, 16.03], [-0.34, 6.05, 16.04], [0.46, 3.25, 16.04], [-3.94, 9.65, 16.02], [-3.14, 6.85, 16.03], [-2.34, 4.05, 16.04], [-1.54, 1.25, 16.04], [-6.74, 10.45, 16.03], [-5.94, 7.65, 16.02], [-5.14, 4.84, 16.03], [-8.74, 8.45, 16.03], [-7.94, 5.65, 16.02], [-10.74, 6.45, 16.03], [0.06, 7.65, 17.5], [0.86, 4.85, 17.5], [-2.73, 8.45, 17.48], [-1.94, 5.65, 17.49], [-1.14, 2.85, 17.5], [-5.54, 9.25, 17.47], [-4.74, 6.45, 17.48], [-3.94, 3.65, 17.49], [2.86, 6.85, 17.5], [-8.34, 10.06, 17.48], [-7.54, 7.25, 17.47], [-6.74, 4.45, 17.48], [-10.34, 8.06, 17.48], [-9.54, 5.25, 17.47], [-12.34, 6.05, 17.48], [-4.33, 2.05, 18.95], [2.47, 5.25, 18.96], [-1.13, 8.85, 18.95], [-0.33, 6.05, 18.95], [0.47, 3.25, 18.96], [-3.93, 9.65, 18.92], [-3.13, 6.85, 18.93], [-2.33, 4.05, 18.94], [-1.53, 1.25, 18.96], [-6.73, 10.45, 18.93], [-5.93, 7.65, 18.92], [-5.13, 4.85, 18.93], [-8.73, 8.45, 18.93], [-7.93, 5.65, 18.92], [-10.74, 6.45, 18.92], [-4.76, 6.52, 10.93], [-5.28, 9.01, 7.44], [-3.94, 3.61, 10.82], [1.59, 3.34, 9.53]]}, "notes_on_the_results": {"doubts": ["For C as an interstitial, at the interface: its lowest form also has Al of the clean cell over 0.7 Å from any site, as when the guest pushes an atom aside or takes its place, or the other material flexes."]}, "run_times": ["search for forms and paths on the learned potential PET-MAD (199 atoms): 6,581 s on 16 vCPUs (Intel Xeon).", "r²SCAN relaxations of forms, paths and saddles in the DFT code, 8 runs (199 atoms): 252 to 3,487 s each on 16 vCPUs (AMD EPYC 9755, Intel Xeon 6975P-C, Intel Xeon Platinum 8259CL).", "force constants on the learned potential PET-MAD, from which DFT's optimiser starts, 21 runs (199 atoms): 49 to 139 s each on 8 vCPUs (AMD EPYC, Intel Xeon).", "search for forms and paths on the learned potential PET-MAD, 16 runs (97 to 199 atoms): 25 to 2,695 s each on 8 vCPUs (AMD EPYC, Intel Xeon).", "r²SCAN relaxations of forms, paths and saddles in the DFT code, 23 runs (199 atoms): 16 to 87 s each on one H100.", "r²SCAN single point, with a search for lower electronic states, in the DFT code, 10 runs (198 to 199 atoms): 61 to 73 s each on one H100.", "PBEsol stresses of the perfect crystal, for its lattice, in the DFT code (6 atoms): 51 s on 16 vCPUs (AMD EPYC).", "PBEsol single point, with a search for lower electronic states, in the DFT code, 2 runs (199 atoms): 32 to 35 s each on one H100.", "RPBE stresses of the perfect crystal, for its lattice, in the DFT code (6 atoms): 49 s on 16 vCPUs (AMD EPYC).", "RPBE single point, with a search for lower electronic states, in the DFT code, 2 runs (199 atoms): 37 to 39 s each on one H100.", "PBEsol single point, with a search for lower electronic states, in the DFT code (198 atoms): 676 s on 16 vCPUs (AMD EPYC).", "RPBE single point, with a search for lower electronic states, in the DFT code (198 atoms): 931 s on 16 vCPUs (AMD EPYC).", "r²SCAN relaxations of forms, paths and saddles in the DFT code, 7 runs (97 atoms): 76 to 3,200 s each on 8 vCPUs (AMD EPYC 9755).", "r²SCAN single point, with a search for lower electronic states, in the DFT code, 3 runs (96 to 97 atoms): 305 to 665 s each on 8 vCPUs (AMD EPYC, AMD EPYC 9755).", "PBEsol single point, with a search for lower electronic states, in the DFT code, 3 runs (96 to 97 atoms): 174 to 254 s each on 8 vCPUs (AMD EPYC, AMD EPYC 9755).", "RPBE single point, with a search for lower electronic states, in the DFT code, 3 runs (96 to 97 atoms): 230 to 308 s each on 8 vCPUs (AMD EPYC, AMD EPYC 9755)."]}